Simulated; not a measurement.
{"formula": "Y3Ga5TiO14", "space_group": "P321", "property": "phonon spectrum", "method": {"name": "harmonic phonons by finite displacements in r²SCAN", "program": "Our DFT code for the forces and phonopy 4.13 for the interpolation, with our own scripts for the force constants and sums", "known_error": "In our tests of r²SCAN, 11 of 136 crystals with a measured structure had an imaginary mode, and in 7 crystals whose lowest mode was at 20i to 73i cm⁻¹, VASP's lay within 9 cm⁻¹ of it."}, "notes": ["The force constants are from frozen waves at 4 distinct wavevectors, on a superlattice that is at least 10 Å across.", "The LO–TO splitting is from Born charges and ε∞ found by perturbation theory in our DFT code with r²SCAN.", "The zone's boundary is listed only where a wave doubles the cell.", "The dispersion's lines are in the reciprocal axes of the conventional cell, and run from Γ up to the wave that doubles the primitive cell. A point with * is interpolated, which is least sure for the lowest branches, and can make a real mode imaginary. At ζ = 0 the longitudinal modes have their shift for that direction.", "A negative frequency is an imaginary one.", "The remaining notes are on the crystal's structure and ground state.", "In a wide-gap oxide of Ti, V, Nb, Ta, Mo or W, the gap in r²SCAN is typically 0 to 15% below the measured edge of absorption, by our tests."], "caution": "Some of these results are doubtful; see the notes after them.", "structure": {"cell": {"a": 7.952, "c": 5.037}, "sites": [["Y", "3e", 0.422, 0, 0], ["Ga", "2d", "1/3", "2/3", 0.4629], ["Ga", "3f", 0.76, 0, 0.5], ["Ti", "1a", 0, 0, 0], ["O", "2d", "1/3", "2/3", 0.8203], ["O", "6g", 0.0664, 0.2206, 0.76], ["O", "6g", 0.1334, 0.674, 0.2875]], "relaxed_in": "r²SCAN", "starting_structure": "a guess, made by putting other elements into a known structure and scaling its cell"}, "values": {"has_imaginary_modes": true, "most_imaginary_frequency_cm-1": -71, "most_imaginary_at": "Γ", "highest_frequency_cm-1": 767, "optical_frequencies_at_gamma_cm-1": [-71, 77, 77, 87, 87, 105, 123, 123, 131, 131, 150, 154, 163, 177, 177, 183, 202, 202, 220, 223, 223, 232, 238, 238, 249, 249, 275, 287, 287, 300, 300, 311, 336, 336, 339, 339, 355, 355, 370, 391, 423, 423, 477, 504, 504, 539, 539, 540, 554, 579, 579, 594, 594, 595, 622, 645, 645, 674, 676, 699, 699, 707, 723, 723, 745, 763], "frequencies_at_zone_boundary_cm-1": {"M": [22, 37, 48, 53, 54, 83, 85, 108, 116, 122, 123, 142, 144, 146, 163, 165, 175, 178, 186, 188, 195, 203, 211, 220, 234, 241, 249, 252, 271, 279, 282, 287, 288, 315, 320, 329, 332, 343, 345, 349, 369, 383, 402, 431, 437, 479, 506, 516, 538, 544, 551, 566, 574, 586, 593, 595, 621, 624, 651, 674, 675, 697, 700, 704, 709, 711, 744, 755, 756], "L": [46, 58, 72, 76, 93, 105, 109, 114, 119, 126, 127, 136, 147, 147, 157, 165, 168, 184, 191, 195, 198, 220, 220, 226, 227, 240, 249, 253, 260, 266, 279, 279, 290, 295, 297, 308, 331, 334, 336, 346, 381, 383, 423, 447, 462, 471, 480, 494, 538, 547, 551, 562, 586, 594, 596, 607, 610, 619, 653, 656, 668, 679, 691, 716, 729, 732, 734, 748, 749], "A": [49, 49, 74, 74, 91, 92, 92, 117, 125, 125, 135, 135, 144, 147, 147, 160, 186, 186, 193, 199, 209, 209, 224, 228, 232, 232, 247, 254, 263, 263, 278, 278, 283, 294, 294, 314, 315, 315, 337, 337, 390, 390, 420, 474, 474, 475, 475, 488, 539, 539, 561, 561, 570, 575, 596, 596, 616, 653, 655, 655, 673, 673, 693, 711, 723, 723, 728, 756, 767]}, "dispersion_cm-1": {"(ζ, 0, 0)": {"ζ = 0": [-71, 0, 0, 0, 77, 83, 87, 103, 105, 123, 127, 131, 138, 150, 154, 163, 177, 183, 183, 202, 206, 220, 223, 228, 232, 238, 240, 249, 274, 275, 287, 293, 300, 311, 313, 336, 338, 339, 340, 355, 370, 391, 395, 423, 441, 477, 504, 515, 539, 540, 554, 560, 579, 583, 594, 595, 622, 626, 645, 674, 676, 695, 699, 706, 707, 723, 741, 745, 763], "ζ = 1/4*": [-56, 22, 32, 58, 69, 82, 85, 95, 111, 123, 127, 136, 144, 148, 160, 161, 172, 180, 186, 199, 202, 208, 220, 225, 227, 240, 247, 253, 270, 282, 284, 287, 299, 309, 317, 330, 334, 342, 344, 351, 369, 388, 399, 426, 440, 478, 505, 516, 539, 542, 552, 563, 577, 584, 593, 597, 620, 626, 648, 674, 676, 696, 700, 705, 708, 717, 742, 749, 761], "ζ = 1/2": [22, 37, 48, 53, 54, 83, 85, 108, 116, 122, 123, 142, 144, 146, 163, 165, 175, 178, 186, 188, 195, 203, 211, 220, 234, 241, 249, 252, 271, 279, 282, 287, 288, 315, 320, 329, 332, 343, 345, 349, 369, 383, 402, 431, 437, 479, 506, 516, 538, 544, 551, 566, 574, 586, 593, 595, 621, 624, 651, 674, 675, 697, 700, 704, 709, 711, 744, 755, 756]}, "(ζ, ζ, 0)": {"ζ = 0": [-71, 0, 0, 0, 77, 83, 87, 103, 105, 123, 127, 131, 138, 150, 154, 163, 177, 183, 183, 202, 206, 220, 223, 228, 232, 238, 240, 249, 274, 275, 287, 293, 300, 311, 313, 336, 338, 339, 340, 355, 370, 391, 395, 423, 441, 477, 504, 515, 539, 540, 554, 560, 579, 583, 594, 595, 622, 626, 645, 674, 676, 695, 699, 706, 707, 723, 741, 745, 763], "ζ = 1/3*": [18, 37, 37, 49, 75, 75, 101, 110, 110, 126, 126, 133, 139, 155, 155, 161, 172, 182, 182, 199, 200, 200, 215, 215, 237, 237, 245, 254, 273, 273, 284, 284, 284, 320, 320, 325, 341, 341, 351, 351, 359, 382, 404, 435, 435, 479, 512, 512, 537, 547, 547, 569, 578, 578, 592, 609, 609, 624, 656, 675, 675, 697, 697, 703, 709, 709, 745, 756, 756], "ζ = 1/2": [22, 37, 48, 53, 54, 83, 85, 108, 116, 122, 123, 142, 144, 146, 163, 165, 175, 178, 186, 188, 195, 203, 211, 220, 234, 241, 249, 252, 271, 279, 282, 287, 288, 315, 320, 329, 332, 343, 345, 349, 369, 383, 402, 431, 437, 479, 506, 516, 538, 544, 551, 566, 574, 586, 593, 595, 621, 624, 651, 674, 675, 697, 700, 704, 709, 711, 744, 755, 756]}, "(0, 0, ζ)": {"ζ = 0": [0, 0, 0, 17, 77, 77, 87, 87, 119, 123, 123, 131, 131, 154, 158, 177, 177, 183, 201, 202, 202, 221, 223, 223, 232, 238, 238, 249, 249, 275, 287, 287, 300, 300, 311, 336, 336, 339, 339, 355, 355, 370, 413, 423, 423, 500, 504, 504, 539, 539, 554, 577, 579, 579, 594, 594, 622, 645, 645, 654, 676, 699, 699, 707, 723, 723, 742, 760, 763], "ζ = 1/4*": [34, 40, 52, 58, 82, 92, 98, 107, 110, 117, 139, 140, 141, 155, 164, 173, 175, 181, 185, 185, 210, 213, 216, 231, 238, 238, 244, 250, 251, 260, 275, 282, 299, 302, 309, 311, 323, 340, 343, 348, 372, 381, 418, 431, 439, 491, 499, 508, 540, 542, 560, 567, 571, 572, 589, 602, 621, 647, 652, 653, 676, 684, 695, 709, 720, 728, 736, 759, 764], "ζ = 1/2": [49, 49, 74, 74, 91, 92, 92, 117, 125, 125, 135, 135, 144, 147, 147, 160, 186, 186, 193, 199, 209, 209, 224, 228, 232, 232, 247, 254, 263, 263, 278, 278, 283, 294, 294, 314, 315, 315, 337, 337, 390, 390, 420, 474, 474, 475, 475, 488, 539, 539, 561, 561, 570, 575, 596, 596, 616, 653, 655, 655, 673, 673, 693, 711, 723, 723, 728, 756, 767]}}, "density_of_states": {"bin_width_cm-1": 40, "percent_of_modes": [1, 4, 7, 8, 8, 8, 7, 7, 6, 3, 3, 2, 4, 4, 6, 4, 5, 5, 6, 0], "percent_imaginary": 0.4}, "mean_frequency_cm-1": null, "zero_point_energy_meV_per_atom": null, "vibrational_entropy_J_per_K_mol_atoms": null, "isochoric_heat_capacity_J_per_K_mol_atoms": null}, "ground_state": {"method": "r²SCAN", "program": "our DFT code", "energy_above_hull_meV_per_atom": 54, "magnetic_order": "none"}, "notes_on_the_results": {"notes": ["There are imaginary modes at 1 of the 4 wavevectors that were calculated. The lowest calculated mode is 71i cm⁻¹ at Γ. It has 69% of its kinetic energy on O and 30% on Y. O moves furthest. So the crystal would distort at 0 K, unless zero-point motion prevents it. Heat can make such a structure stable, which harmonic phonons can't show.", "The optical frequencies at Γ are without the shift of the longitudinal modes, which takes none above the highest.", "The sums over the modes don't count as values, since they need every mode to be real. With every imaginary mode, which is 0.4% of all, taken as a real one of the same size, the sums over the zone give a mean frequency of 363 cm⁻¹, a zero-point energy of 67.5 meV per atom, and at 298 K an entropy of 20.4 and a heat capacity of 18.8 J/(K·mol of atoms). The lowest gap in the spectrum runs from 522 to 532 cm⁻¹."]}, "run_times": {"this_property": ["Our DFT code, r²SCAN single point (23 atoms, 72 k-points): 14 s on 4 vCPUs (AMD EPYC).", "Our DFT code, r²SCAN single point, 109 runs: from 8 s (23 atoms, 72 k-points) to 45 s (46 atoms, 36 k-points) on 16 vCPUs, summing to 39 min.", "Our DFT code, r²SCAN DFPT permittivity and Born charges with their ground state (23 atoms, 36 k-points, further k-points of its own for the field's response): 15 s on 16 vCPUs (Intel Xeon).", "phonopy, phonon spectrum and thermal properties from given force constants (23 atoms): 7 s on 4 vCPUs (AMD EPYC).", "phonopy, phonon density of states from given force constants (23 atoms): 3 s on 4 vCPUs (AMD EPYC).", "phonopy, phonon dispersion from given force constants (23 atoms): 2 s on 4 vCPUs (AMD EPYC).", "Together these used 11 vCPU-hours."]}}